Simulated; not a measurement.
{"subject": "Segregation of Zn to the Σ5 (210)[001] symmetric tilt boundary of Mo (bcc)", "series": ["Guests at the Σ5 (210)[001] symmetric tilt boundary of Mo (bcc), in which the guest changes", "Zn at the grain boundaries of Mo (bcc), in which the boundary changes", "Zn at the Σ5 (210)[001] symmetric tilt boundary of bcc metals, in which the host changes"], "method": "Plane-wave PAW r²SCAN, at a cutoff of 450 eV, with no spin–orbit coupling, zero-point energy or entropy. The periodic cell has 146 sites and one guest for every 0.89 nm² of the boundary, 7.0 Å from its images. Its size is fixed, and its second boundary, whose atoms are held, is 13.1 Å away. The learned potential PET-MAD proposed forms at the boundary from 38 starts. r²SCAN relaxed 7 of those forms, mostly the likeliest to be lowest. The perfect crystal, in a cell of 128 sites, was searched likewise. The starts had the guest both on sites and in holes, and an atom that it replaces goes to the perfect crystal. A guest beside a vacancy wasn't tried, and a large one may lie lower there. Relaxations ran to 0.015 eV/Å, looser than the program's default, on 4 k-points with a Gaussian smearing of 0.25 eV. Each energy is a single point on 24 k-points, at a smearing of 0.15 eV, with a search for lower electronic states, extrapolated to no smearing. In those the program solves a few k-points and interpolates to the rest, which isn't its default, and the search's trials take a coarser mesh. The other cells' meshes are about as dense. The other methods are such single points on r²SCAN's lowest structures, scaled to their own volume of Mo: PBEsol (300 eV, lengths × 0.9932) and RPBE (300 eV, lengths × 1.008). Neighbours are an element's atoms up to 1.25 times as far as its nearest. A segregation energy is a form's energy less that of the guest's lowest form in the perfect crystal, so a negative one means that the boundary binds it. Whether the guest would dissolve or precipitate isn't tested.", "known_errors": "In our tests on 14 cases in metals, twice the area moved the lowest segregation energy by 0.04 eV on average (6% of the mean size, and at most 0.20 eV), and the change in the work of separation by 0.05 eV on average (5% of the mean size, and at most 0.39 eV). Harder searches on other potentials found a form over 0.05 eV lower, in the bulk or at the boundary, in none of 40 random cases, and on the faces in 1 of 40.", "lab_check": "This sort missed its lab check, of segregation energies in metals. Differences between guests' enthalpies in one metal were off by 0.43 eV, or 139% of their measured size. The median of three of our higher-energy boundaries stood for a polycrystal. Ours is the lowest site's energy at 0 K, while a measurement is made hot, and averages over many sites.", "clean_boundary": {"method": "r²SCAN", "crystal": "bcc", "sigma": 5, "disorientation_deg": 36.87, "energy_J_m2": 2.16, "excess_volume_A": 0.24, "work_of_separation_J_m2": 4.6, "roomiest_hole_radius_A": 2.07, "roomiest_hole_radius_in_the_bulk_A": 1.76, "repeat_in_coincidence_cells": 4, "found_by": "A search of 8,089 trials on interatomic potentials, ranked by the learned PET-MAD, varied the grains' slide, the boundary's number of atoms and its repeat, at the crystal's composition. r²SCAN relaxed the lowest candidates, and this is the lowest of those that ended soundly, or the simplest that ties with it. Another form lies within 3% of its energy."}, "in_the_perfect_crystal": [{"form": "in place of Mo", "r²SCAN": {"site_without_the_guest": {"neighbours": "14 Mo at a mean 2.91 Å", "Voronoi_volume_A3": 15.6}, "guest_to_neighbours_A": {"Mo": [2.76, 2.76, 2.76, 2.76, 2.76, 2.76, 2.76, 2.76, 3.11, 3.11, 3.11, 3.11, 3.11, 3.11]}, "guest_Voronoi_volume_A3": 15.9, "largest_move_of_the_host_A": 0.04, "guest_Bader_charge_e": -0.15}}], "at_the_boundary": [{"form": "in place of Mo, 0.3 Å from the plane", "such_places_per_nm2": 2.25, "r²SCAN": {"site_without_the_guest": {"neighbours": "9 Mo at a mean 2.73 Å", "Voronoi_volume_A3": 15.8}, "guest_off_that_site_A": 0.37, "guest_to_neighbours_A": {"Mo": [2.52, 2.55, 2.57, 2.59, 2.63, 2.73, 2.75, 2.79, 2.82, 3.0]}, "guest_Voronoi_volume_A3": 14.9, "largest_move_of_the_host_A": 0.14, "guest_Bader_charge_e": -0.38, "segregation_energy_eV": -0.63}}, {"form": "in place of Mo, 0.5 Å from the plane", "such_places_per_nm2": 2.25, "r²SCAN": {"site_without_the_guest": {"neighbours": "9 Mo at a mean 2.75 Å", "Voronoi_volume_A3": 16.4}, "guest_off_that_site_A": 0.6, "guest_to_neighbours_A": {"Mo": [2.52, 2.56, 2.57, 2.6, 2.63, 2.73, 2.76, 2.8, 2.82, 3.0]}, "guest_Voronoi_volume_A3": 14.9, "largest_move_of_the_host_A": 0.5, "guest_Bader_charge_e": -0.38, "segregation_energy_eV": -0.63}}, {"form": "in place of Mo, 2.5 Å from the plane (the tightest site)", "such_places_per_nm2": 2.25, "r²SCAN": {"site_without_the_guest": {"neighbours": "13 Mo at a mean 2.85 Å", "Voronoi_volume_A3": 15.2}, "guest_to_neighbours_A": {"Mo": [2.61, 2.62, 2.65, 2.66, 2.76, 2.76, 2.81, 2.82, 2.91, 3.01, 3.09, 3.1, 3.24]}, "guest_Voronoi_volume_A3": 15.3, "largest_move_of_the_host_A": 0.17, "guest_Bader_charge_e": -0.24, "segregation_energy_eV": -0.44}}, {"form": "in place of Mo, 2.5 Å from the plane", "such_places_per_nm2": 2.25, "r²SCAN": {"site_without_the_guest": {"neighbours": "13 Mo at a mean 2.86 Å", "Voronoi_volume_A3": 15.4}, "guest_to_neighbours_A": {"Mo": [2.61, 2.62, 2.66, 2.66, 2.76, 2.76, 2.81, 2.82, 2.91, 3.0, 3.1, 3.1, 3.23]}, "guest_Voronoi_volume_A3": 15.3, "largest_move_of_the_host_A": 0.5, "guest_Bader_charge_e": -0.24, "segregation_energy_eV": -0.42}}, {"form": "in place of Mo, 2.4 Å from the plane", "such_places_per_nm2": 2.25, "r²SCAN": {"site_without_the_guest": {"neighbours": "13 Mo at a mean 2.88 Å", "Voronoi_volume_A3": 15.8}, "guest_to_neighbours_A": {"Mo": [2.61, 2.63, 2.65, 2.66, 2.76, 2.77, 2.81, 2.82, 2.91, 2.99, 3.09, 3.11, 3.23]}, "guest_Voronoi_volume_A3": 15.3, "largest_move_of_the_host_A": 0.81, "guest_Bader_charge_e": -0.24, "segregation_energy_eV": -0.4}}, {"form": "in place of Mo, 2.3 Å from the plane", "such_places_per_nm2": 2.25, "r²SCAN": {"site_without_the_guest": {"neighbours": "12 Mo at a mean 2.89 Å", "Voronoi_volume_A3": 16.3}, "guest_to_neighbours_A": {"Mo": [2.61, 2.62, 2.66, 2.66, 2.76, 2.76, 2.81, 2.82, 2.91, 2.99, 3.1, 3.11, 3.23]}, "guest_Voronoi_volume_A3": 15.3, "largest_move_of_the_host_A": 1.32, "guest_Bader_charge_e": -0.25, "segregation_energy_eV": -0.38}}, {"form": "in place of Mo, 1.4 Å from the plane (the roomiest site)", "such_places_per_nm2": 2.25, "r²SCAN": {"site_without_the_guest": {"neighbours": "15 Mo at a mean 3.06 Å", "Voronoi_volume_A3": 18.1}, "guest_to_neighbours_A": {"Mo": [2.83, 2.84, 2.85, 2.91, 2.92, 3.05, 3.07, 3.08, 3.1, 3.11, 3.12, 3.12, 3.14, 3.5, 3.51]}, "guest_Voronoi_volume_A3": 18.6, "largest_move_of_the_host_A": 0.08, "guest_Bader_charge_e": -0.09, "segregation_energy_eV": -0.27}}], "lowest_form": {"segregation_energy_eV": {"r²SCAN": -0.63, "PBEsol": -0.56, "RPBE": -0.52}, "agreement": "The methods agree on the sign. In r²SCAN, PBEsol and RPBE the boundary binds the guest. They span 0.11 eV, or 17% of the largest."}, "cohesion": {"method": "The cell is parted at the weakest cut that was found for the clean boundary (others may be as weak) by 13 Å of vacuum, with a dipole correction, and relaxed. The change in the work of separation is the guest's energy on the faces less that in its lowest form at the boundary (Rice and Wang's measure), so a positive one strengthens it and a negative one embrittles it. This is ideal brittle parting, with no plasticity, and it matters only as far as the guest gathers there. r²SCAN relaxed 5 of the potential's forms on the faces. Some places that would also draw an added Mo atom out of the perfect crystal aren't counted for an added guest.", "lab_check": "This sort passed its lab check, of the sign of a guest's effect on cohesion in metals. Most of those measurements are loose, and the size of the change is unchecked.", "with_the_guest_in_its_lowest_form_on_or_just_under_either_face": {"form": "in place of Mo, in the outermost plane of a face", "r²SCAN": {"site_without_the_guest": {"neighbours": "7 Mo at a mean 2.77 Å"}, "guest_to_neighbours_A": {"Mo": [2.69, 2.69, 2.74, 2.75, 3.06, 3.07, 3.1, 3.11]}, "largest_move_of_the_host_A": 0.06, "guest_Bader_charge_e": -0.19, "change_in_work_function_eV": 0.05, "segregation_energy_eV": -1.86}, "change_in_work_of_separation_eV_per_guest": {"r²SCAN": -1.23, "PBEsol": -1.3, "RPBE": -1.32}, "at_this_coverage": {"r²SCAN": {"J_m2": -0.22, "percent_of_the_clean_work": -4.8}}, "agreement": "The methods agree on the sign. In r²SCAN, PBEsol and RPBE it lowers the work of separation of the boundary. They span 0.09 eV, or 7% of the largest."}, "with_the_guest_left_where_that_cut_finds_it": "the same form"}, "structure": {"about": "The lowest form at the boundary, relaxed in r²SCAN, in Å, from the guest outwards. The boundary is normal to z.", "cell": [[12.603, 0.0, 0.0], [0.0, 7.045, 0.0], [0.0, 0.0, 26.192]], "atoms": "Zn 0.00 0.00 0.00; Mo 2.43 0.40 0.54; Mo -2.50 0.35 0.42; Mo -1.50 0.63 -1.99; Mo 0.07 -2.10 1.53; Mo 1.66 0.62 -1.94; Mo -1.48 -2.23 -0.55; Mo 0.05 0.71 2.66; Mo 1.63 -2.20 -0.55; Mo 0.07 2.66 -0.93; Mo 0.08 -1.52 -2.58; Mo -1.52 2.75 1.96; Mo 1.62 2.77 1.99; Mo -3.13 -2.07 1.53; Mo -1.53 -1.40 3.51; Mo 1.64 -1.40 3.52; Mo 3.24 -2.06 1.53; Mo 0.08 1.33 -3.96; Mo -3.11 2.71 -0.95; Mo -3.05 -1.50 -2.57; Mo -3.14 0.70 2.87; Mo 3.26 2.68 -0.92; Mo 3.22 -1.50 -2.55; Mo 3.23 0.71 2.94; Mo -1.49 3.41 -3.23; Mo 1.65 3.40 -3.21; Mo -4.58 0.63 -1.85; Mo -1.49 -0.81 -4.69; Mo 4.95 0.32 0.76; Mo 1.66 -0.81 -4.67; Mo -5.03 0.32 0.65; Mo -4.63 -2.10 -0.54; Mo 4.79 0.62 -1.78; Mo -3.08 1.35 -3.95; Mo 4.79 -2.10 -0.52; Mo 3.24 1.35 -3.93; Mo -1.51 1.40 4.88; Mo 1.61 1.41 4.90; Mo 0.05 3.48 4.16; Mo 0.05 -0.72 5.58; Mo -4.66 2.77 1.97; Mo 4.77 2.79 1.99; Mo -4.70 -1.43 3.56; Mo 0.08 -2.91 -5.36; Mo 4.79 -1.43 3.58; Mo -3.09 3.49 4.19; Mo 3.20 3.50 4.21; Mo -3.10 -0.73 5.63; Mo 3.20 -0.73 5.66; Mo -1.49 2.04 -6.08; Mo -4.64 3.42 -3.19; Mo 1.66 2.04 -6.06; Mo -4.64 -0.79 -4.64; Mo 4.81 3.42 -3.16; Mo 4.81 -0.79 -4.61; Mo -6.25 -2.13 1.54; Mo 0.09 -0.07 -6.78; Mo -3.07 -2.90 -5.35; Mo -6.24 2.68 -0.91; Mo 3.23 -2.90 -5.33; Mo -6.21 -1.48 -2.54; Mo -4.67 1.40 4.94; Mo -6.25 0.71 2.97; Mo 4.78 1.40 4.96; Mo -1.52 -2.84 6.30; Mo 1.63 -2.84 6.31; Mo 0.05 2.10 7.00; Mo -3.06 -0.06 -6.77; Mo -6.22 1.35 -3.90; Mo 3.23 -0.06 -6.75; Mo -1.52 -0.01 7.72; Mo -4.64 2.04 -6.03; Mo 1.63 -0.01 7.74; Mo -1.49 -2.17 -7.49; Mo 1.66 -2.17 -7.46; Mo -3.10 2.09 7.02; Mo 4.81 2.04 -6.01; Mo 3.20 2.10 7.05; Mo -6.25 3.49 4.24; Mo -4.68 -2.85 6.34; Mo 4.78 -2.85 6.36; Mo -6.25 -0.74 5.69; Mo 0.08 2.74 -8.20; Mo 0.05 -2.12 8.38; Mo -6.22 -2.89 -5.32; Mo -4.64 -2.17 -7.42; Mo -4.67 -0.02 7.76; Mo 1.66 0.67 -8.90; Mo -1.49 0.67 -8.93; Mo 4.81 -2.16 -7.40; Mo 4.78 -0.02 7.78; Mo -3.06 2.74 -8.17; Mo -6.22 -0.06 -6.74; Mo 3.23 2.75 -8.15; Mo -3.10 -2.12 8.41; Mo 3.20 -2.12 8.45; Mo -1.52 2.78 9.12; Mo -6.25 2.09 7.08; Mo 0.09 -1.46 -9.57; Mo 1.63 2.78 9.14; Mo 0.05 0.69 9.84; Mo -4.64 0.66 -8.87; Mo 4.81 0.66 -8.86; Mo -3.08 -1.46 -9.56; Mo 3.26 -1.45 -9.53; Mo -3.10 0.69 9.86; Mo 3.20 0.70 9.89; Mo -6.22 2.75 -8.13; Mo -4.69 2.78 9.17; Mo -1.51 -1.44 10.50; Mo 4.78 2.78 9.19; Mo 1.61 -1.43 10.52; Mo -6.25 -2.13 8.48; Mo 1.71 3.47 -10.23; Mo -1.50 3.48 -10.32; Mo 0.06 1.46 -11.20; Mo -6.23 -1.46 -9.51; Mo -4.66 -1.44 10.54; Mo 0.05 3.47 11.10; Mo -3.03 1.42 -11.17; Mo 3.21 1.40 -11.13; Mo 4.77 -1.44 10.56; Mo -4.66 3.45 -10.15; Mo -1.51 -0.83 -11.59; Mo 1.69 -0.79 -11.57; Mo 4.81 3.45 -10.12; Mo -6.25 0.70 9.93; Mo -3.08 3.47 11.13; Mo 3.15 3.48 11.22; Mo -1.54 1.37 12.08; Mo 1.66 1.40 12.11; Mo -4.68 -0.80 -11.56; Mo 4.82 -0.75 -11.56; Mo 0.05 -0.75 12.54; Mo -6.20 1.37 -11.09; Mo -3.06 -0.80 12.55; Mo 3.18 -0.79 12.56; Mo -4.71 1.42 12.16; Mo 4.80 1.46 12.18; Mo 1.18 -3.21 -12.73; Mo -1.38 -3.21 -12.89; Mo -6.24 3.50 11.31; Mo 3.68 -3.21 -12.47; Mo -3.87 -3.30 -12.60; Mo -6.23 -0.83 12.58; Mo 6.25 -3.21 -12.31"}, "run_times": ["relaxations with the learned potential PET-MAD, which propose the guest's sites, 3 runs (128 to 146 atoms): 49 to 160 s each on 16 vCPUs (AMD EPYC, Intel Xeon).", "r²SCAN relaxation, 16 runs (128 to 146 atoms): 177 to 3,324 s each on 8 vCPUs (AMD EPYC, Intel Xeon).", "r²SCAN single point, with a search for lower electronic states, in the DFT code, 8 runs (128 to 146 atoms): 340 to 2,498 s each on 16 vCPUs (AMD EPYC, Intel Xeon).", "r²SCAN single point, with a search for lower electronic states, in the DFT code, 2 runs (128 to 146 atoms): 38 to 43 s each on one H200.", "PBEsol stresses of the perfect crystal, for its lattice, in the DFT code (1 atoms): 5 s on 16 vCPUs (AMD EPYC).", "PBEsol single point, with a search for lower electronic states, in the DFT code, 3 runs (128 to 146 atoms): 21 to 32 s each on one H200.", "PBEsol single point, with a search for lower electronic states, in the DFT code (128 atoms): 144 s on 16 vCPUs (AMD EPYC).", "RPBE stresses of the perfect crystal, for its lattice, in the DFT code (1 atoms): 4 s on 16 vCPUs (AMD EPYC).", "RPBE single point, with a search for lower electronic states, in the DFT code, 3 runs (128 to 146 atoms): 20 to 26 s each on one H200.", "RPBE single point, with a search for lower electronic states, in the DFT code (128 atoms): 100 s on 16 vCPUs (AMD EPYC).", "PBEsol single point, with a search for lower electronic states, in the DFT code, 2 runs (146 atoms): 26 to 30 s each on one H100.", "RPBE single point, with a search for lower electronic states, in the DFT code, 2 runs (146 atoms): 29 to 34 s each on one H100.", "r²SCAN relaxation (146 atoms): 13 s on one H200.", "r²SCAN relaxation, 7 runs (146 to 147 atoms): 15 to 18 s each on one H100.", "r²SCAN single point, with a search for lower electronic states, in the DFT code, 3 runs (146 to 147 atoms): 78 to 104 s each on one H100."]}